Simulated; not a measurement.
{"series": "A free film of anatase (I4₁/amd) TiO2 with (100) faces, 8 layers of cations thick, in a 2×1 cell, at its crystal's own lattice, with n × (HF taken up) on each face of the cell", "what_changes": "the number n", "about": "These values are gathered from the members' own records, and the series may have further members that aren't given here. A pair of members is compared in the methods that have both. The methods disagree on it if two put it in opposite orders, each by more than any stated margin, and it's otherwise too close to tell if one is within that margin. Signs are counted likewise. A percentage is null where the mean size is within the margin. Agreement between methods doesn't show that they're right.", "quantities": [{"quantity": "the mean surface energy of its two faces, against free HF at 0 K, in J/m²", "methods_and_checks": ["Single points, in VASP unless another code is named, on r²SCAN+rVV10 structures that the learned potential PET-MAD searched, at 0 K with static nuclei. One-shot HSE06 is HSE06's energy and levels on r²SCAN+rVV10's orbitals, without self-consistency. It hasn't been checked against measurements. A search with twice the effort, from another seed, found a lower form, by over 0.02 J/m², in 3 of 34 films with an ending or moved ions that keep their phase. The largest gain was 0.09 J/m², or 8% of their mean surface energy. The records give the forms so found, but a film with no such start may have missed as much."], "members": [{"member": "n = 4", "r²SCAN+rVV10": -0.376, "r²SCAN": -0.474, "PBEsol": -0.444, "LDA": -0.501, "one-shot HSE06": -0.435}, {"member": "n = 7", "note": "Some of its molecules are on no cation, and its levels depend on how those are turned, so they aren't compared.", "r²SCAN+rVV10": -0.929, "r²SCAN": -0.982, "PBEsol": -1.013, "LDA": -1.262, "one-shot HSE06": -0.876}], "agreement": {"margin": 0.02, "all methods": {"on_each_member's_sign": {"agree": 2, "disagree": 0}, "on_each_pair's_order": {"agree": 1, "disagree": 0}}, "r²SCAN against r²SCAN+rVV10": {"on_each_member's_sign": {"agree": 2, "disagree": 0}, "on_each_pair's_order": {"agree": 1, "disagree": 0}, "mean_difference": -0.0755, "mean_absolute_difference_as_percent_of_the_mean_size": 11.6, "mean_absolute_difference_in_changes_between_members_as_percent_of_their_mean_size": 8.1}, "PBEsol against r²SCAN+rVV10": {"on_each_member's_sign": {"agree": 2, "disagree": 0}, "on_each_pair's_order": {"agree": 1, "disagree": 0}, "mean_difference": -0.076, "mean_absolute_difference_as_percent_of_the_mean_size": 11.6, "mean_absolute_difference_in_changes_between_members_as_percent_of_their_mean_size": 2.9}, "LDA against r²SCAN+rVV10": {"on_each_member's_sign": {"agree": 2, "disagree": 0}, "on_each_pair's_order": {"agree": 1, "disagree": 0}, "mean_difference": -0.229, "mean_absolute_difference_as_percent_of_the_mean_size": 35.1, "mean_absolute_difference_in_changes_between_members_as_percent_of_their_mean_size": 37.6}, "one-shot HSE06 against r²SCAN+rVV10": {"on_each_member's_sign": {"agree": 2, "disagree": 0}, "on_each_pair's_order": {"agree": 1, "disagree": 0}, "mean_difference": -0.003, "mean_absolute_difference_as_percent_of_the_mean_size": 8.6, "mean_absolute_difference_in_changes_between_members_as_percent_of_their_mean_size": 20.3}}}, {"quantity": "the film's energy over the compound's usual crystal, against free HF at 0 K, in meV per cation", "methods_and_checks": ["Single points, in VASP unless another code is named, on r²SCAN+rVV10 structures that the learned potential PET-MAD searched, at 0 K with static nuclei. One-shot HSE06 is HSE06's energy and levels on r²SCAN+rVV10's orbitals, without self-consistency. It hasn't been checked against measurements. A search with twice the effort, from another seed, found a lower form, by over 0.02 J/m², in 3 of 34 films with an ending or moved ions that keep their phase. The largest gain was 0.09 J/m², or 8% of their mean surface energy. The records give the forms so found, but a film with no such start may have missed as much."], "members": [{"member": "n = 4", "r²SCAN+rVV10": -109.7, "r²SCAN": -175.6, "PBEsol": -188.1, "LDA": -176.3, "one-shot HSE06": -212.7}, {"member": "n = 7", "note": "Some of its molecules are on no cation, and its levels depend on how those are turned, so they aren't compared.", "r²SCAN+rVV10": -265.0, "r²SCAN": -318.0, "PBEsol": -347.8, "LDA": -390.1, "one-shot HSE06": -336.3}], "agreement": {"margin": 3.0, "all methods": {"on_each_member's_sign": {"agree": 2, "disagree": 0}, "on_each_pair's_order": {"agree": 1, "disagree": 0}}, "r²SCAN against r²SCAN+rVV10": {"on_each_member's_sign": {"agree": 2, "disagree": 0}, "on_each_pair's_order": {"agree": 1, "disagree": 0}, "mean_difference": -59.4, "mean_absolute_difference_as_percent_of_the_mean_size": 31.7, "mean_absolute_difference_in_changes_between_members_as_percent_of_their_mean_size": 8.3}, "PBEsol against r²SCAN+rVV10": {"on_each_member's_sign": {"agree": 2, "disagree": 0}, "on_each_pair's_order": {"agree": 1, "disagree": 0}, "mean_difference": -80.6, "mean_absolute_difference_as_percent_of_the_mean_size": 43.0, "mean_absolute_difference_in_changes_between_members_as_percent_of_their_mean_size": 2.8}, "LDA against r²SCAN+rVV10": {"on_each_member's_sign": {"agree": 2, "disagree": 0}, "on_each_pair's_order": {"agree": 1, "disagree": 0}, "mean_difference": -95.9, "mean_absolute_difference_as_percent_of_the_mean_size": 51.2, "mean_absolute_difference_in_changes_between_members_as_percent_of_their_mean_size": 37.7}, "one-shot HSE06 against r²SCAN+rVV10": {"on_each_member's_sign": {"agree": 2, "disagree": 0}, "on_each_pair's_order": {"agree": 1, "disagree": 0}, "mean_difference": -87.2, "mean_absolute_difference_as_percent_of_the_mean_size": 46.5, "mean_absolute_difference_in_changes_between_members_as_percent_of_their_mean_size": 20.4}}}, {"quantity": "the energy of the change from the bare film, against free HF at 0 K, in eV for each (HF taken up)", "methods_and_checks": ["Single points, in VASP unless another code is named, on r²SCAN+rVV10 structures that the learned potential PET-MAD searched, at 0 K with static nuclei. One-shot HSE06 is HSE06's energy and levels on r²SCAN+rVV10's orbitals, without self-consistency. It hasn't been checked against measurements. A search with twice the effort, from another seed, found a lower form, by over 0.02 J/m², in 3 of 34 films with an ending or moved ions that keep their phase. The largest gain was 0.09 J/m², or 8% of their mean surface energy. The records give the forms so found, but a film with no such start may have missed as much."], "members": [{"member": "n = 4", "r²SCAN+rVV10": -1.509, "r²SCAN": -1.412, "PBEsol": -1.276, "LDA": -1.58, "one-shot HSE06": -1.261}, {"member": "n = 7", "note": "Some of its molecules are on no cation, and its levels depend on how those are turned, so they aren't compared.", "r²SCAN+rVV10": -1.218, "r²SCAN": -1.132, "PBEsol": -1.094, "LDA": -1.391, "one-shot HSE06": -1.003}], "agreement": {"margin": 0.03, "all methods": {"on_each_member's_sign": {"agree": 2, "disagree": 0}, "on_each_pair's_order": {"agree": 1, "disagree": 0}}, "r²SCAN against r²SCAN+rVV10": {"on_each_member's_sign": {"agree": 2, "disagree": 0}, "on_each_pair's_order": {"agree": 1, "disagree": 0}, "mean_difference": 0.0915, "mean_absolute_difference_as_percent_of_the_mean_size": 6.7, "mean_absolute_difference_in_changes_between_members_as_percent_of_their_mean_size": 3.8}, "PBEsol against r²SCAN+rVV10": {"on_each_member's_sign": {"agree": 2, "disagree": 0}, "on_each_pair's_order": {"agree": 1, "disagree": 0}, "mean_difference": 0.178, "mean_absolute_difference_as_percent_of_the_mean_size": 13.1, "mean_absolute_difference_in_changes_between_members_as_percent_of_their_mean_size": 37.5}, "LDA against r²SCAN+rVV10": {"on_each_member's_sign": {"agree": 2, "disagree": 0}, "on_each_pair's_order": {"agree": 1, "disagree": 0}, "mean_difference": -0.122, "mean_absolute_difference_as_percent_of_the_mean_size": 8.9, "mean_absolute_difference_in_changes_between_members_as_percent_of_their_mean_size": 35.1}, "one-shot HSE06 against r²SCAN+rVV10": {"on_each_member's_sign": {"agree": 2, "disagree": 0}, "on_each_pair's_order": {"agree": 1, "disagree": 0}, "mean_difference": 0.232, "mean_absolute_difference_as_percent_of_the_mean_size": 17.0, "mean_absolute_difference_in_changes_between_members_as_percent_of_their_mean_size": 11.3}}}, {"quantity": "the mean surface stress, in N/m", "methods_and_checks": ["Single points, in VASP unless another code is named, on r²SCAN+rVV10 structures that the learned potential PET-MAD searched, at 0 K with static nuclei. One-shot HSE06 is HSE06's energy and levels on r²SCAN+rVV10's orbitals, without self-consistency. It hasn't been checked against measurements. A search with twice the effort, from another seed, found a lower form, by over 0.02 J/m², in 3 of 34 films with an ending or moved ions that keep their phase. The largest gain was 0.09 J/m², or 8% of their mean surface energy. The records give the forms so found, but a film with no such start may have missed as much."], "members": [{"member": "n = 4", "r²SCAN+rVV10": 0.49}, {"member": "n = 7", "note": "Some of its molecules are on no cation, and its levels depend on how those are turned, so they aren't compared.", "r²SCAN+rVV10": 0.56}]}]}